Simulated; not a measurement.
{"material": "I4₁/amd YSi₂(001) on R-3m NaInS₂(10-14)", "family": "metals on semiconductors and insulators", "design": {"substrate": "NaInS2", "film": "YSi2", "fit": 1}, "method": "One abrupt interface between two stoichiometric slabs in vacuum, at 0 K, with the film strained to the substrate. Indices are on the axes of each space group's standard setting. Each crystal was relaxed beforehand in r²SCAN+rVV10 in VASP. The learned potential PET-MAD ranked its faces and endings, and with D3 chose the arrangement, and but for magnetic metals and some other magnets set the film's thinning and inner displacements and each slab's far face, which DFT holds as they are. r²SCAN+rVV10 in our DFT code (PAW, 480 eV, dipole correction) relaxed up to 6 Å on each side of the interface, and the same atoms of each slab alone, for up to three pairs of endings. The values are those of the pair with the highest work of separation less the cost of its two cuts, which is the potential's less what the bare slabs gain in DFT. Band edges are those of the unstrained bulk crystals in HSE06, plus any spin–orbit shift from r²SCAN in VASP, lined up by the atoms' potentials in each slab's middle, and followed to the interface along any field there.", "check_against_measurements": {"summary": "The barriers were compared with published measurements on 249 pairs, whatever face was measured and with a pair's two barriers related by its measured gap, and were 0.45 eV off for electrons and 0.53 for holes (root mean square), with the largest misses on wide gaps. Their differences between two substrates under one metal beat predicting none, though for electrons only narrowly without the gaps of over 5 eV, but those between two metals on one substrate didn't: they were 0.44 eV off against 0.38, though 70% of those measured at 0.2 eV or more had the right sign. The works were compared with those of 62 pairs, mostly from liquid drops on ceramics or glass and then raised by 28% (the median by which the solid metals' calculated surface energies exceed their liquids' measured surface tensions), and were 0.76 J/m² too high on average, most of all on nitrides, SiC and diamond, and their differences were worse than predicting none (1.04 against 0.54 J/m²). The dipole is unchecked. Where two metals' barriers were calculated to differ by 0.65 eV or more, the measured difference was typically a third of that, so a ranking of metals is the calculation's, and may not hold in real contacts. The 25 electron barriers that were calculated at 0.6 eV or less, with 1.5 eV or more for holes, were 0.5 eV too low on average. About a fifth of the library was added after this comparison: most of its magnets, ordered alloys and semimetals, every crystal of over 24 atoms, and those with Pr, Nd or a noble gas. Eleven electron barriers with those metals, seven of them Cr's, were then 0.77 eV off, or 0.43 without Cr on BN, which was 2.2 eV too low. Three more were stopped unfinished.", "properties": {"electron barrier": {"bar": "missed, with an error in a change of substrate of 0.63 eV, against a bar of 0.40 and 1.31 for predicting no change", "least_change_taken_as_resolved": "0.65 eV"}, "hole barrier": {"bar": "missed, with an error in a change of substrate of 0.80 eV, against a bar of 0.40 and 1.71 for predicting no change", "least_change_taken_as_resolved": "0.8 eV"}}, "failed": {"a barrier's change between two metals on one substrate": "an error of 0.44 eV, against a bar of 0.40 and 0.38 for predicting no change", "work of separation": "an error in a change of 1.04 J/m², against a bar of 0.45 and 0.54 for predicting no change"}}, "known_limit": "Against measurements of liquid metals on crystals with a gap, this method's works of separation did worse than predicting no change. They are those of ideal, clean faces, and can be many times the measured ones, above all on diamond, SiC and nitrides. Our DFT code often warns that a k-mesh, which is shifted off Γ, lacks the crystal's symmetry. For 107 bulk crystals with that warning, the HSE06 gaps were within 0.1 eV of VASP's. Its effect on the slabs is untested.", "warnings": ["Nothing tests how far the two crystals would react in time, or whether this interface could be grown. Other faces, endings or oxygen contents can give very different values."], "substrate": {"formula": "NaInS2", "space_group": "R-3m", "lattice_lengths_A": [3.808, 3.808, 19.697], "face": "(10-14)", "cells_in_the_ending": 1, "outer_planes_before_relaxing": "NaInS₂, NaInS₂ at 2.8 Å", "on_the_relaxed_bare_face": "each element's outermost atom lies at a depth of 0.0 Å for S, 0.2 Å for Na and 0.4 Å for In", "hse06_gap_eV": 2.8, "r2scan_rvv10_gap_without_spin_orbit_coupling_eV": 2.29, "spin_orbit_coupling_included": true, "bare_ionisation_energy_eV": 6.07, "bare_electron_affinity_eV": 3.27}, "film": {"formula": "YSi2", "space_group": "I4_1/amd", "lattice_lengths_A": [3.953, 3.953, 14.593], "face": "(001)", "cells_in_the_ending": 1, "outer_planes_before_relaxing": "Si, Y at 1.2 Å, Si at 2.4 Å", "on_the_relaxed_bare_face": "each element's outermost atom lies at a depth of 0.0 Å for Si and 1.1 Å for Y", "note": "The lattice lengths are the unstrained crystal's, and the bare levels the strained film's.", "bare_work_function_eV": 4.53}, "fit": "2 cells of YSi₂(001) on 1 of NaInS₂(10-14), with [010] along [1-210], in 30.1 Å² and 52 atoms; the film is strained by −0.1% and −3.7% in the plane and +2.7% along its normal", "values": {"electron_barrier_eV": 0.86, "hole_barrier_eV": 1.94, "work_of_separation_J_per_m2": 0.6, "shortest_distance_across_A": 2.81, "interface_dipole_eV": 0.39}, "standard_errors": {}, "definitions": {"electron_barrier_eV": "The substrate's conduction edge less the Fermi level.", "hole_barrier_eV": "The Fermi level less the substrate's valence edge.", "work_of_separation_J_per_m2": "The energy to part the interface into two relaxed slabs, with the film still strained.", "shortest_distance_across_A": "The shortest distance between an atom of the substrate and one of the film.", "interface_dipole_eV": "How far joining raises the film's levels against the substrate's, from where a common vacuum level puts them."}, "search": ["the learned potential PET-MAD, with D3's dispersion, relaxed 32 placings, and has a work of separation of 0.64 J/m² for this one", "NaInS₂ ends, before relaxing and in one cell of its face, in NaInS₂, NaInS₂ at 2.8 Å", "YSi₂ ends, before relaxing and in one cell of its face, in Si, Y at 1.2 Å, Si at 2.4 Å"], "other_endings": [], "bonding": "shortest distance across 2.81 Å (Y–S, the film's atom first); contacts within 1.17 times their covalent radii and 0.7 Å of both atoms' shortest: Y–S 3.3 per nm² at 2.81 Å, Si–In 3.3 per nm² at 2.83 Å, Si–Na 3.3 per nm² at 2.94 Å", "structure": {"cell_A": [[3.808, 0.0, 0.0], [0.0, 7.902, 0.0], [0.0, 0.0, 46.08]], "symbols": "S Na In S S Na In S S Na In S S Na In S S Na In S S Na In S S Na In S Si Y Si Si Y Si Si Y Si Si Y Si Si Y Si Si Y Si Si Y Si Si Y Si", "substrate_atoms": 28, "positions_from_the_learned_potential_A": [[1.91, 6.94, 6.75], [0.0, 4.76, 6.91], [0.0, 0.69, 7.18], [1.9, 2.56, 7.05], [0.0, 0.84, 9.72], [1.9, 6.6, 9.66], [1.9, 2.69, 9.7], [3.81, 4.49, 9.79], [1.9, 2.69, 12.36], [3.81, 0.56, 12.46], [3.81, 4.51, 12.46], [1.9, 6.34, 12.55], [3.81, 4.52, 15.1], [1.9, 2.4, 15.2], [1.9, 6.35, 15.2], [3.81, 0.27, 15.29], [1.9, 6.36, 17.84], [3.81, 4.23, 17.94], [3.81, 0.28, 17.94], [1.9, 2.11, 18.03], [0.0, 0.31, 20.59], [1.91, 6.09, 20.66], [1.91, 2.12, 20.65], [0.0, 3.99, 20.76], [1.9, 2.16, 23.3], [0.0, 0.02, 23.34], [0.0, 3.97, 23.33], [1.91, 5.76, 23.69], [1.92, 3.73, 39.33], [0.01, 1.76, 38.23], [1.92, 3.73, 37.03], [1.92, 1.76, 35.77], [0.01, 3.74, 34.55], [1.91, 1.76, 33.44], [0.01, 1.76, 32.07], [1.91, 3.73, 30.98], [0.01, 1.78, 29.72], [0.0, 3.81, 28.43], [1.91, 1.73, 27.4], [0.01, 7.8, 26.26], [1.92, 7.68, 39.33], [0.01, 5.71, 38.23], [1.92, 7.69, 37.03], [1.92, 5.71, 35.77], [0.01, 7.69, 34.55], [1.91, 5.71, 33.44], [0.01, 5.71, 32.07], [1.91, 7.7, 30.98], [0.01, 5.7, 29.76], [0.0, 7.63, 28.52], [1.91, 5.67, 26.44], [0.01, 3.5, 26.17]], "relaxed_positions_A": [[1.91, 6.94, 6.75], [0.0, 4.76, 6.91], [0.0, 0.69, 7.18], [1.9, 2.56, 7.05], [0.0, 0.84, 9.72], [1.9, 6.6, 9.66], [1.9, 2.69, 9.7], [3.81, 4.49, 9.79], [1.9, 2.69, 12.36], [3.81, 0.56, 12.46], [3.81, 4.51, 12.46], [1.9, 6.34, 12.55], [3.81, 4.52, 15.1], [1.9, 2.4, 15.2], [1.9, 6.35, 15.2], [3.81, 0.27, 15.29], [1.9, 6.36, 17.84], [3.81, 4.23, 17.94], [3.81, 0.28, 17.94], [1.9, 2.11, 18.03], [0.0, 0.29, 20.57], [1.91, 6.07, 20.71], [1.91, 2.13, 20.67], [0.0, 3.98, 20.76], [1.91, 2.12, 23.28], [0.0, -0.0, 23.34], [0.0, 3.95, 23.36], [1.91, 5.74, 23.68], [1.92, 3.72, 39.43], [0.01, 1.75, 38.32], [1.92, 3.72, 37.13], [1.92, 1.75, 35.87], [0.01, 3.73, 34.65], [1.91, 1.75, 33.53], [0.01, 1.75, 32.17], [1.91, 3.72, 31.01], [0.01, 1.79, 29.76], [0.0, 3.81, 28.42], [1.91, 1.73, 27.4], [0.0, 7.78, 26.27], [1.92, 7.67, 39.43], [0.01, 5.7, 38.32], [1.92, 7.68, 37.13], [1.92, 5.7, 35.87], [0.01, 7.68, 34.65], [1.91, 5.7, 33.53], [0.01, 5.7, 32.17], [1.91, 7.69, 31.05], [0.01, 5.68, 29.81], [0.0, 7.62, 28.53], [1.91, 5.67, 26.48], [0.0, 3.51, 26.16]], "largest_force_eV_per_A": 0.064}, "run_times": ["structure search with the learned potential PET-MAD and D3 (52 atoms): 92 s on 16 vCPUs (Intel Xeon).", "r²SCAN+rVV10 potentials and edges of a bulk crystal in our DFT code (4 atoms): 4 s on 16 vCPUs (AMD EPYC).", "HSE06 band edges of a bulk crystal in our DFT code (4 atoms): 7 s on 16 vCPUs (AMD EPYC).", "r²SCAN+rVV10 relaxation of a slab in our DFT code, 3 runs (24 to 52 atoms): 27 to 70 s each on 16 vCPUs (AMD EPYC, Intel Xeon).", "r²SCAN+rVV10 single point of a slab in our DFT code, 3 runs (24 to 52 atoms): 15 to 76 s each on 16 vCPUs (AMD EPYC, Intel Xeon)."]}